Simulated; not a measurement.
{"series": "Diffusion of Si in place of Al, with one Al vacancy, along grain boundaries of IrAl (CsCl type)", "what_changes": "the boundary", "about": "These values are gathered from the members' own records, and the series may have further members that aren't given here. A pair of members is compared in the methods that have both. The methods disagree on it if two put it in opposite orders, each by more than any stated margin, and it's otherwise too close to tell if one is within that margin. Signs are counted likewise. A percentage is null where the mean size is within the margin. Agreement between methods doesn't show that they're right.", "quantities": [{"quantity": "migration barrier in the easiest direction, in eV", "methods_and_checks": ["r²SCAN forms and saddles in the DFT code, from a learned potential's search, with the other methods as single points on those structures, scaled to their own lattices. They're at 0 K, with one defect in a small periodic cell. Each migration barrier counts from the lowest state in its own cell, so a boundary that binds the mover can have a higher one than the crystal and still carry more. A migration barrier leaves out the cost of forming the defect. Antisites weren't sought beside a guest, while one of the host's own defects stands for any small group that was found with that atom less or more. Too few measurements could be compared to pass or fail our migration barriers in conducting compounds. The mean error of r²SCAN was 1.56 eV for 3 loosely measured activation energies of guests in films of TiN (205% of their size, with all of ours too high). Such measurements disagree widely, and a film may have open gaps between its grains."], "members": [{"member": "Σ3 (112)[1-10] symmetric tilt boundary", "r²SCAN": 2.14, "PBEsol": 2.08, "RPBE": 1.84}, {"member": "Σ5 (310)[001] symmetric tilt boundary", "r²SCAN": 1.3, "PBEsol": 1.26, "RPBE": 1.14}, {"member": "Σ3 (111)[1-10] symmetric tilt boundary", "r²SCAN": 1.88, "PBEsol": 1.94, "RPBE": 1.69}], "agreement": {"all methods": {"on_each_member's_sign": {"agree": 3, "disagree": 0}, "on_each_pair's_order": {"agree": 3, "disagree": 0}}, "PBEsol against r²SCAN": {"on_each_member's_sign": {"agree": 3, "disagree": 0}, "on_each_pair's_order": {"agree": 3, "disagree": 0}, "mean_difference": -0.0133, "mean_absolute_difference_as_percent_of_the_mean_size": 3.0, "mean_absolute_difference_in_changes_between_members_as_percent_of_their_mean_size": 14.3}, "RPBE against r²SCAN": {"on_each_member's_sign": {"agree": 3, "disagree": 0}, "on_each_pair's_order": {"agree": 3, "disagree": 0}, "mean_difference": -0.217, "mean_absolute_difference_as_percent_of_the_mean_size": 12.2, "mean_absolute_difference_in_changes_between_members_as_percent_of_their_mean_size": 16.7}}}, {"quantity": "segregation energy of the lowest state, in eV (negative where it's bound)", "methods_and_checks": ["r²SCAN forms and saddles in the DFT code, from a learned potential's search, with the other methods as single points on those structures, scaled to their own lattices. They're at 0 K, with one defect in a small periodic cell. Each migration barrier counts from the lowest state in its own cell, so a boundary that binds the mover can have a higher one than the crystal and still carry more. A migration barrier leaves out the cost of forming the defect. Antisites weren't sought beside a guest, while one of the host's own defects stands for any small group that was found with that atom less or more. Too few measurements could be compared to pass or fail our migration barriers in conducting compounds. The mean error of r²SCAN was 1.56 eV for 3 loosely measured activation energies of guests in films of TiN (205% of their size, with all of ours too high). Such measurements disagree widely, and a film may have open gaps between its grains. "], "members": [{"member": "Σ3 (112)[1-10] symmetric tilt boundary", "r²SCAN": 0.07, "PBEsol": 0.06, "RPBE": 0.09}, {"member": "Σ5 (310)[001] symmetric tilt boundary"}, {"member": "Σ3 (111)[1-10] symmetric tilt boundary"}]}, {"quantity": "migration barrier in the easiest direction less the perfect crystal's, in eV", "methods_and_checks": ["r²SCAN forms and saddles in the DFT code, from a learned potential's search, with the other methods as single points on those structures, scaled to their own lattices. They're at 0 K, with one defect in a small periodic cell. Each migration barrier counts from the lowest state in its own cell, so a boundary that binds the mover can have a higher one than the crystal and still carry more. A migration barrier leaves out the cost of forming the defect. Antisites weren't sought beside a guest, while one of the host's own defects stands for any small group that was found with that atom less or more. Too few measurements could be compared to pass or fail our migration barriers in conducting compounds. The mean error of r²SCAN was 1.56 eV for 3 loosely measured activation energies of guests in films of TiN (205% of their size, with all of ours too high). Such measurements disagree widely, and a film may have open gaps between its grains."], "members": [{"member": "Σ3 (112)[1-10] symmetric tilt boundary", "r²SCAN": -0.49, "PBEsol": -0.48, "RPBE": -0.48}, {"member": "Σ5 (310)[001] symmetric tilt boundary", "r²SCAN": -1.33, "PBEsol": -1.31, "RPBE": -1.18}, {"member": "Σ3 (111)[1-10] symmetric tilt boundary"}]}, {"quantity": "activation energy of that mover's dilute flux in the easiest direction less the perfect crystal's, in eV (with the segregation energy counted)", "methods_and_checks": ["r²SCAN forms and saddles in the DFT code, from a learned potential's search, with the other methods as single points on those structures, scaled to their own lattices. They're at 0 K, with one defect in a small periodic cell. Each migration barrier counts from the lowest state in its own cell, so a boundary that binds the mover can have a higher one than the crystal and still carry more. A migration barrier leaves out the cost of forming the defect. Antisites weren't sought beside a guest, while one of the host's own defects stands for any small group that was found with that atom less or more. Too few measurements could be compared to pass or fail our migration barriers in conducting compounds. The mean error of r²SCAN was 1.56 eV for 3 loosely measured activation energies of guests in films of TiN (205% of their size, with all of ours too high). Such measurements disagree widely, and a film may have open gaps between its grains. "], "members": [{"member": "Σ3 (112)[1-10] symmetric tilt boundary", "r²SCAN": -0.42, "PBEsol": -0.42, "RPBE": -0.39}, {"member": "Σ5 (310)[001] symmetric tilt boundary"}, {"member": "Σ3 (111)[1-10] symmetric tilt boundary"}]}]}